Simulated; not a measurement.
{"property": "local vibrational modes of a defect", "host": "bixbyite In₂O₃", "formula": "In2O3", "defect": "an interstitial H paired with an interstitial O", "symbol": "H_i–O_i", "charge": "-1", "space_group_of_the_host": "Ia-3", "series": ["Local modes of an interstitial H paired with another defect, in bixbyite In₂O₃", "Local modes of H_i–O_i in bixbyite In₂O₃, by charge", "Local modes of H_i–O_i(-1) across hosts"], "method": "Every value is calculated by DFT, and not measured, in the plane-wave PAW program VASP 6.6.1, and is in the meta-GGA r²SCAN unless it's under another method's name. The cell has 80 sites, on the lattice of r²SCAN in our DFT code, with one mean-value k-point, a cutoff of 500 eV and the PAW files H_GW, In_d and O_GW_new. Its charge has a uniform background, and its forces no correction for that. Each run began with a rough one in PBEsol, from neutral atoms, whose mismatch in charge can set off a BRMIX warning there. The form and spin that it starts from were the lowest at this charge in HSE06, in a search of many sites, shapes and spins in our DFT code, on an earlier build, in which this charge is stable for some Fermi levels. That leaves out states whose carrier spreads into the host's bands. Such a search misses a lower form in about 4% of cases. r²SCAN relaxed that start, and moved each light atom (H#2 and O#1) by ±0.02 Å along three axes. The other force constants began as the perfect supercell's in r²SCAN, with guessed springs for new bonds. Those that a local mode needs were then calculated, by further moves along it, until at least 95% of it lay along calculated moves. That analysis is by our own code. To compare methods, the screened hybrid HSE06 and the GGAs PBEsol and RPBE were each set to relax the defect in that cell, and to move it there along the highest of those modes, up to three (only the highest of a degenerate set), allowing for a small change in their shape. All keep that one lattice. Each method's own would change its values. A stretch's anharmonic levels solve Schrödinger's equation on r²SCAN's curve along that mode alone. That leaves out its coupling to bends, rotation and the neighbours' own motion, which matters most for H between two atoms or in a strong hydrogen bond. There is no dispersion term, spin–orbit coupling, temperature or zero-point expansion of the lattice.", "lab_check": "For modes of H, r²SCAN passed a check against 43 measured lines, mostly stretches, in Si, Ge, III–V and II–VI compounds and oxides. Taking the anharmonic fundamental where one is given, it was 3.3% off on average and 12% at worst, and its changes between defects in one host were 15% off, with the right sign in all 61 that were over 3%. Ten of those stretches have only a harmonic value, which was 5% too high on average. With the same anharmonic shifts, HSE06 was about 4% off (mostly too high), PBEsol 6% (mostly too low) and RPBE 3%. For modes of heavier atoms, r²SCAN passed a check against 45 measured lines in semiconductors, with none in an oxide. It found no mode for one. Its harmonic values of the rest were 2.0% off on average and 9% at worst, and its changes between defects in one host were 8% off, with the right sign in 269 of the 270 that were over 3%. HSE06 was about 2% off, and PBEsol and RPBE 3 to 4% too low. Over both H and heavier atoms, 45 isotope shifts were 4.6% off. Most of the measured lines were read in abstracts, reviews and tables, and no mode in a gap of the host's bands was among them.", "known_error": "In 95 defects in oxides, nitrides and other crystals with wide gaps, a cell of about twice this size changed local modes by 0.5% on average and 2.6% at most, but for one that relaxed otherwise. A 2×2×2 k-mesh changed those of about 120 defects by 0.2% on average and 3% at most. Harder PAW files at 950 eV changed 115 defects' modes by 0.5% on average and 7% at most. Moving every atom changed three defects' by at most 0.2%. A mode near a band's edge can count as local in one cell and not in another, and one can be missed if it's weakly localised, above all in a gap, or if it lies mostly on a displaced neighbour. Under 1,000 cm⁻¹ HSE06's values, which come from its forces, are now and then rough. ", "definitions": "A local mode here lies outside the perfect crystal's phonon bands (over 1% above their top, or in a gap and 2.5% clear of them), and has at least 30% of its kinetic energy on the light atoms and their neighbours. The defect's other atoms may have modes of their own, which are given apart, and only where they were calculated and lie over 2% above the bands. The point group is that of the atoms within about 3 Å of the defect, to 0.05 Å. Modes that it makes degenerate are given as one, at their mean, since the cell's shape and its k-points can split them, and can lower the point group too. Wavenumbers are harmonic unless they're called anharmonic, and are for each element's commonest isotope. Whether a mode shows in infrared absorption or Raman scattering isn't calculated. A light atom's force constants and own wavenumbers are with every other atom held, along its three principal axes, and aren't lines of a spectrum. Its quartiles are those of the wavenumbers among which its kinetic energy along that axis is shared once all atoms move. Inside the host's bands these are rough, since they rest mostly on the perfect crystal's force constants, and are no sharp lines. A small v is a vacancy.", "notes": ["The perfect host's force constants were calculated with the PAW file In_d_GW in place of In_d."], "structure_in_r²SCAN": {"shape": "One O lies between the sites, with 1 H at 0.97 Å, 3 In at 2.19 Å and 3 O at 2.42 to 2.43 Å. One H lies between the sites, with 1 O at 0.97 Å. Those two atoms are 0.97 Å apart.", "point_group": "C3", "atoms_Å": {"O#1": "0.000 0.000 0.000", "H#2": "0.557 -0.557 -0.558", "In#3": "1.001 1.825 -0.675", "In#4": "0.674 -1.002 1.824", "In#5": "-1.825 -0.673 -1.002", "O#6": "2.109 0.443 1.112", "O#7": "-1.113 -2.110 0.441", "O#8": "-0.444 1.113 -2.111", "O#9": "2.262 0.421 -1.838"}, "largest_force_left_eV/Å": 0.01}, "electrons_in_r²SCAN": {"net_spin_μB": 0, "least_gap_within_one_spin_at_the_k_point_eV": 2.16, "energies_of_other_net_spins_above_it_unrelaxed_eV": {"2 μB": 2.33}}, "top_of_the_host's_phonon_bands_in_r²SCAN": "628 cm⁻¹, from the force constants of a perfect cell of 160 sites. Those lack the long-range field of the longest longitudinal optical waves, which may lie higher, or in a gap. Without that field a gap among the optical bands can also close, and a mode in it then isn't listed.", "local_modes": [{"r²SCAN_wavenumber_cm⁻¹": 3693, "degeneracy": 1, "lies": "488% above the host's phonon bands", "motion": "It mainly stretches O#1–H#2.", "shares_of_its_kinetic_energy": {"H#2": 0.94, "O#1": 0.06}, "moves_for_a_longest_of_1": {"O#1": "-0.04 0.04 0.04", "H#2": "0.58 -0.58 -0.58"}, "changes_of_bonds_with_those_moves": {"O#1–H#2": 1.06}, "direction_of_H#2's_move": "0° from a ⟨111⟩ direction", "isotopes_in_r²SCAN": [{"change": "D in place of H at H#2", "wavenumber_cm⁻¹": 2686, "shift_cm⁻¹": -1006.7, "ratio_of_H's_to_D's": 1.375}, {"change": "¹⁸O in place of ¹⁶O at O#1", "wavenumber_cm⁻¹": 3681, "shift_cm⁻¹": -11.8}], "anharmonic_in_r²SCAN": {"fundamental_cm⁻¹": 3530, "change_from_the_harmonic_%": -4.4, "first_overtone_cm⁻¹": 6891, "fundamental_with_D_cm⁻¹": 2601, "ratio_of_H's_to_D's": 1.357, "change_in_O#1–H#2_in_Å_and_energy_in_eV": ["-0.250 2.953", "-0.125 0.508", "0.000 0.000", "0.125 0.281", "0.250 0.868", "0.375 1.531"]}, "by_method_cm⁻¹": {"r²SCAN": 3693, "HSE06": 3769, "PBEsol": 3538, "RPBE": 3617}, "methods'_range_as_%_of_their_mean": 6.3}, {"r²SCAN_wavenumber_cm⁻¹": 883, "degeneracy": 2, "split_in_this_cell_into_cm⁻¹": [890, 877], "lies": "41% above the host's phonon bands", "motion": "H#2 moves across its bond to O#1: a bend, or wag.", "shares_of_its_kinetic_energy": {"H#2": 0.94, "O#1": 0.03}, "isotopes_in_r²SCAN": [{"change": "D in place of H at H#2", "no_value": "It then mixes with other modes, or no longer counts as local."}, {"change": "¹⁸O in place of ¹⁶O at O#1", "wavenumber_cm⁻¹": 882, "shift_cm⁻¹": -1.3}], "by_method_cm⁻¹": {"r²SCAN": 890, "HSE06": 875, "PBEsol": 838, "RPBE": 850}, "methods'_range_as_%_of_their_mean": 6.0}, {"r²SCAN_wavenumber_cm⁻¹": 720, "degeneracy": 2, "split_in_this_cell_into_cm⁻¹": [720, 719], "lies": "15% above the host's phonon bands", "shares_of_its_kinetic_energy": {"O#8": 0.24, "O#7": 0.24, "O#6": 0.22, "O#1": 0.13, "H#2": 0.02}, "isotopes_in_r²SCAN": [{"change": "D in place of H at H#2", "no_value": "It then mixes with other modes, or no longer counts as local."}, {"change": "¹⁸O in place of ¹⁶O at O#1", "wavenumber_cm⁻¹": 715, "shift_cm⁻¹": -4.7}], "by_method_cm⁻¹": {"r²SCAN": 720, "HSE06": 716, "PBEsol": 695, "RPBE": 709}, "methods'_range_as_%_of_their_mean": 3.5}, {"r²SCAN_wavenumber_cm⁻¹": 705, "degeneracy": 1, "lies": "12% above the host's phonon bands", "motion": "It's mostly a motion of other atoms, with under a tenth of its kinetic energy on H#2 and O#1.", "shares_of_its_kinetic_energy": {"O#6": 0.3, "O#7": 0.27, "O#8": 0.26}, "moves_for_a_longest_of_1": {"O#1": "-0.07 0.06 0.04", "H#2": "-0.07 0.05 0.02", "O#6": "0.71 0.66 0.23", "O#7": "-0.22 -0.67 0.62", "O#8": "-0.61 0.22 -0.65", "O#9": "0.14 -0.01 -0.02"}, "changes_of_bonds_with_those_moves": {"O#1–O#6": 0.88, "O#1–O#7": 0.8, "O#1–O#8": 0.77}}, {"r²SCAN_wavenumber_cm⁻¹": 270, "degeneracy": 1, "lies": "in the gap between the host's phonon bands, from 259 to 290 cm⁻¹, but so near them that the longest longitudinal optical waves, which the cell lacks, may reach it", "shares_of_its_kinetic_energy": {"O#1": 0.15, "In#4": 0.11, "In#3": 0.1, "In#5": 0.1, "O#6": 0.03}, "moves_for_a_longest_of_1": {"O#1": "0.57 -0.59 -0.57", "H#2": "0.59 -0.55 -0.54", "In#3": "0.03 0.30 0.03", "In#4": "-0.06 -0.05 0.30", "In#5": "-0.29 0.04 -0.04", "O#6": "-0.11 0.30 -0.27", "O#7": "0.23 0.08 0.24", "O#8": "-0.25 -0.23 0.10", "O#9": "0.13 0.06 -0.13"}, "changes_of_bonds_with_those_moves": {"O#1–In#4": 0.3, "O#1–In#5": 0.28, "O#1–In#3": 0.31, "O#1–O#6": -0.29, "O#1–O#7": -0.28, "O#1–O#8": -0.27}, "isotopes_in_r²SCAN": [{"change": "¹⁸O in place of ¹⁶O at O#1", "wavenumber_cm⁻¹": 268, "shift_cm⁻¹": -2.0}]}], "light_atoms_in_r²SCAN": [{"atom": "H#2", "neighbours_Å": {"O#1": 0.966}, "nearest_N_O_or_F_that_it_faces": "O#9, at 2.35 Å from it and 2.94 Å from O#1, with an angle of 120° at the H", "principal_axes": [{"axis": "-0.58 0.58 0.58", "force_constant_eV/Å²": 47.7, "own_wavenumber_cm⁻¹": 3586, "quartiles_cm⁻¹": [3690, 3690, 3690]}, {"axis": "0.60 0.78 -0.18", "force_constant_eV/Å²": 2.83, "own_wavenumber_cm⁻¹": 874, "quartiles_cm⁻¹": [890, 890, 890]}, {"axis": "0.56 -0.24 0.80", "force_constant_eV/Å²": 2.74, "own_wavenumber_cm⁻¹": 860, "quartiles_cm⁻¹": [880, 880, 880]}], "harmonic_zero_point_energy_saved_by_D_meV": 94}, {"atom": "O#1", "neighbours_Å": {"H#2": 0.966, "In#4": 2.188, "In#5": 2.188, "In#3": 2.188, "O#6": 2.425, "O#7": 2.426, "O#8": 2.427}, "principal_axes": [{"axis": "-0.58 0.58 0.58", "force_constant_eV/Å²": 49.3, "own_wavenumber_cm⁻¹": 915, "quartiles_cm⁻¹": [200, 230, 270]}, {"axis": "0.74 0.06 0.67", "force_constant_eV/Å²": 17.3, "own_wavenumber_cm⁻¹": 543, "quartiles_cm⁻¹": [480, 540, 600]}, {"axis": "-0.36 -0.81 0.46", "force_constant_eV/Å²": 17.3, "own_wavenumber_cm⁻¹": 542, "quartiles_cm⁻¹": [480, 540, 600]}]}], "bonds_by_method_Å": {"H#2···O#9": {"r²SCAN": 2.345, "HSE06": 2.351, "PBEsol": 2.328, "RPBE": 2.332}, "O#1–H#2": {"r²SCAN": 0.966, "HSE06": 0.962, "PBEsol": 0.981, "RPBE": 0.972}}, "host_crystal": {"primitive_cell_Å": ["5.0785 5.0785 5.0785", "5.0785 -5.0785 -5.0785", "-5.0785 5.0785 -5.0785"], "supercell_matrices": {"80 sites": [[1, 0, 1], [0, 1, 1], [-1, -1, 0]]}}, "run_times": ["r²SCAN relaxation, force constants and local modes, in VASP, in the small cell (82 atoms): 9,517 s on 16 vCPUs (AMD EPYC).", "HSE06 relaxation and displacements, in VASP, in the small cell (82 atoms): 4,397 s on 32 vCPUs (AMD EPYC).", "PBEsol relaxation and displacements, in VASP, in the small cell (82 atoms): 852 s on 16 vCPUs (AMD EPYC).", "RPBE relaxation and displacements, in VASP, in the small cell (82 atoms): 969 s on 16 vCPUs (AMD EPYC).", "r²SCAN single point at another spin, in VASP, in the small cell (82 atoms): 430 s on 16 vCPUs (Intel Xeon)."]}